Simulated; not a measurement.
{"formula": "Fr2ZrS3", "space_group": "Cmcm", "property": "orbital make-up of the electronic states", "method": {"name": "r²SCAN+rVV10, with Löwdin's projections of the states", "program": "our DFT code", "known_error": "In our tests on 61 crystals, our DFT code and VASP agreed within 0.05 eV on a centre and 1 point on a share nine times in ten, but another choice of orbitals often changes a share by 10 to 60% of itself, and typically moves a centre by 0.1 eV, or by 0.3 for an early metal's d and 0.7 for a metal's p."}, "notes": ["Our DFT code projects the states on free atoms' orbitals, made orthogonal by Löwdin's method, and our own script averages over energy, so counts and shares are approximate.", "A shell's centre is the mean energy of the middle 80% of its filled states, over all its element's atoms, and its marks are the means around their 10% and 90% points. Its count includes its share of the bonds, so a formally empty shell has one too.", "Energies are from the valence-band top, and states are counted down to −17 eV. A shell may have gaps between its marks, so its centre is a mean and needn't be a level. Weight in a distant band can pull a mark far out, and the centre too.", "The shares of the highest filled and the lowest empty state are means over any states that are degenerate with them. Those within 0.3 eV can differ, since a flatter band nearby can outweigh that state.", "The rest of the states lies in shells that aren't named, such as most elements' outer s, or in no orbital, as between the atoms. Most metals' empty p shells aren't projected on, so their neighbours' counts and shares take in part of that weight.", "The values leave out spin–orbit coupling.", "The remaining notes are on the crystal's structure and ground state.", "Nearly all the compounds of Fr from which the hull is built are copies of like elements' compounds, so a missing competing phase is likelier than usual.", "The gap in r²SCAN+rVV10 is typically 20 to 30% too narrow, by our tests."], "structure": {"cell": {"a": 12.953, "b": 9.289, "c": 6.865}, "sites": [["Fr", "8g", 0.1563, 0.1584, 0.25], ["Zr", "4c", 0, 0.581, 0.25], ["S", "4c", 0, 0.8355, 0.25], ["S", "8e", 0.3685, 0, 0]], "relaxed_in": "r²SCAN+rVV10", "starting_structure": "a guess, made by putting other elements into another crystal's structure, with its cell estimated from like compounds, by learned potentials and a fit to DFT's volumes"}, "values": {"filled_shells": {"Zr 4d": {"electrons_per_atom": 2.7, "centre_eV": null, "lower_mark_eV": null, "upper_mark_eV": -1.1}, "S 3p": {"electrons_per_atom": 4.9, "centre_eV": -1.48, "lower_mark_eV": -2.8, "upper_mark_eV": -0.4}}, "shares_within_0.3_eV_of_the_valence_band_top_percent": {"S 3p": 93, "Zr 4d": 4, "the rest": 3}, "shares_within_0.3_eV_of_the_conduction_band_bottom_percent": {"Zr 4d": 74, "S 3p": 11, "the rest": 15}, "shares_of_the_highest_filled_state_percent": {"S 3p": 95, "Zr 4d": 3, "the rest": 2}, "shares_of_the_lowest_empty_state_percent": {"Zr 4d": 74, "S 3p": 9, "the rest": 18}}, "ground_state": {"method": "r²SCAN+rVV10", "program": "our DFT code", "energy_above_hull_meV_per_atom": 0, "magnetic_order": "none"}, "notes_on_the_results": {"notes": ["Part of Zr 4d lies far down, among the s bands, which pull its lower mark down to −9.0 eV, and can pull its centre too, which comes out at −2.47 eV, so neither is given as a value."]}, "run_times": {"this_property": ["Our DFT code, r²SCAN+rVV10 single point with density of states (12 atoms, 4×4×4 k-mesh, 8×8×8 k-mesh for the density of states): 49 s on 16 vCPUs (Intel Xeon)."]}}